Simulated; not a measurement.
{"material": "amorphous Si₉₀Ta₁₀ oxide", "family": "silicate, aluminate and oxynitride glasses", "design": {"Al": 0, "Mg": 0, "Sr": 0, "La": 0, "Y": 0, "Sc": 0, "Ta": 10, "Ti": 0, "nitrogen": 0}, "nominal_atomic_percent": {"Si": 29.51, "Ta": 3.28, "O": 67.21}, "method": "One small cell of this glass, which a learned potential quenched from the melt. r²SCAN in the DFT code relaxed the atoms without spin, in a cell whose volume the potential had set, and HSE06 was run on the result. A gap lies between a cell's highest filled and lowest empty levels at Γ, so tail and defect states count. The formation energy is from the elements' crystals and O₂ and N₂ molecules, with no correction. The quench is many orders of magnitude faster than any real melt's, and the glass has no hydrogen or pores, so a deposited film may be denser or lighter. This composition may crystallise or unmix when it is really melted.", "check_against_measurements": "None of these values has been checked against measurements.", "atoms_in_the_cell": {"O": 53, "Si": 24, "Ta": 2}, "shows_crystalline_order": false, "formation_energy_ev_per_atom": -2.907, "r2scan_gap_ev": 4.904, "hse06_gap_ev": 6.119, "relaxation": {"converged": true, "steps": 5, "energy_change_ev": -0.095, "largest_force_left_ev_per_angstrom": 0.055}, "structure_from_the_learned_potential": {"cubic_cell_side_angstrom": 10.694, "positions_angstrom": {"O": [[9.56, 5.34, 9.25], [8.658, 0.589, 3.649], [7.503, 4.058, 8.0], [3.648, 1.772, 9.908], [8.564, 6.597, 7.264], [1.52, 6.552, 4.669], [7.848, 2.377, 5.483], [4.328, 0.244, 7.835], [3.233, 6.011, 6.549], [0.976, 5.84, 0.094], [8.637, 2.508, 9.633], [8.976, 9.365, 1.748], [2.206, 1.422, 1.468], [4.94, 4.036, 2.09], [3.833, 10.424, 2.894], [9.688, 4.103, 0.823], [3.562, 6.268, 10.181], [2.995, 5.762, 1.885], [2.455, 3.785, 0.166], [3.528, 4.828, 4.221], [1.676, 4.0, 5.774], [10.216, 3.029, 4.681], [1.168, 1.726, 9.608], [5.873, 2.29, 8.789], [8.555, 9.2, 7.382], [3.657, 8.65, 6.66], [7.801, 9.772, 9.868], [0.25, 0.125, 2.43], [5.669, 8.095, 10.461], [5.046, 7.007, 8.174], [6.253, 9.822, 1.644], [5.41, 6.32, 3.126], [6.115, 0.523, 4.001], [10.398, 8.084, 5.778], [9.01, 1.451, 1.251], [7.829, 7.158, 2.745], [1.709, 1.58, 4.496], [7.798, 0.991, 7.866], [3.407, 8.775, 9.242], [1.808, 10.366, 7.874], [7.999, 4.955, 4.716], [9.565, 4.268, 6.714], [10.409, 7.617, 3.143], [5.479, 0.015, 10.099], [10.084, 0.11, 8.714], [7.867, 7.946, 5.176], [5.341, 1.547, 1.7], [7.135, 3.357, 0.766], [5.548, 6.918, 5.616], [9.428, 6.849, 0.779], [1.54, 9.272, 4.08], [7.063, 2.787, 3.199], [0.624, 1.818, 6.933]], "Si": [[7.42, 1.513, 4.151], [6.386, 9.55, 0.014], [2.504, 5.389, 0.377], [2.433, 5.357, 5.299], [9.182, 7.776, 2.099], [8.777, 5.103, 7.864], [10.078, 5.534, 0.084], [9.357, 0.186, 2.232], [8.892, 7.964, 6.424], [2.323, 2.166, 0.012], [0.754, 0.867, 8.275], [8.672, 2.858, 0.505], [5.368, 0.165, 2.564], [6.089, 2.949, 1.924], [4.38, 7.158, 6.699], [4.215, 5.273, 2.831], [3.277, 9.68, 7.876], [4.847, 1.101, 9.127], [7.456, 2.475, 8.509], [8.868, 3.679, 5.357], [4.412, 7.514, 9.579], [8.54, 10.364, 8.498], [0.884, 2.606, 5.514], [0.656, 7.928, 4.435]], "Ta": [[6.946, 6.521, 4.303], [1.975, 0.307, 3.13]]}}, "structure_relaxed_by_dft": {"cubic_cell_side_angstrom": 10.694, "positions_angstrom": {"O": [[9.567, 5.319, 9.275], [8.636, 0.578, 3.645], [7.494, 4.063, 8.005], [3.665, 1.692, 9.989], [8.621, 6.575, 7.267], [1.517, 6.599, 4.658], [7.841, 2.336, 5.487], [4.308, 0.287, 7.819], [3.214, 6.047, 6.532], [0.983, 5.822, 0.128], [8.604, 2.525, 9.656], [8.96, 9.369, 1.743], [2.182, 1.466, 1.493], [4.853, 3.938, 2.102], [3.818, 10.472, 2.887], [9.692, 4.093, 0.848], [3.534, 6.284, 10.132], [3.037, 5.77, 1.853], [2.488, 3.784, 0.143], [3.507, 4.862, 4.206], [1.653, 4.042, 5.748], [10.197, 3.014, 4.684], [1.183, 1.744, 9.603], [5.841, 2.337, 8.825], [8.549, 9.202, 7.398], [3.669, 8.669, 6.635], [7.831, 9.746, 9.881], [0.224, 0.153, 2.435], [5.677, 8.072, 10.43], [5.046, 7.008, 8.144], [6.222, 9.774, 1.621], [5.49, 6.194, 3.102], [6.109, 0.486, 3.983], [10.418, 8.123, 5.801], [8.959, 1.449, 1.254], [7.856, 7.139, 2.764], [1.726, 1.616, 4.484], [7.758, 0.996, 7.908], [3.442, 8.794, 9.213], [1.812, 10.371, 7.865], [7.988, 4.927, 4.755], [9.563, 4.217, 6.738], [10.416, 7.69, 3.152], [5.525, 10.683, 10.03], [10.085, 0.14, 8.698], [7.899, 7.92, 5.19], [5.403, 1.5, 1.653], [7.125, 3.403, 0.794], [5.545, 6.884, 5.598], [9.445, 6.841, 0.802], [1.548, 9.328, 4.106], [7.037, 2.774, 3.212], [0.65, 1.838, 6.924]], "Si": [[7.392, 1.494, 4.145], [6.388, 9.528, 10.681], [2.525, 5.389, 0.359], [2.424, 5.398, 5.28], [9.188, 7.786, 2.109], [8.791, 5.086, 7.883], [10.089, 5.518, 0.108], [9.331, 0.193, 2.23], [8.916, 7.962, 6.442], [2.33, 2.166, 0.021], [0.773, 0.877, 8.271], [8.648, 2.873, 0.527], [5.366, 0.143, 2.54], [6.075, 2.933, 1.92], [4.381, 7.172, 6.677], [4.222, 5.239, 2.816], [3.29, 9.701, 7.855], [4.845, 1.098, 9.125], [7.423, 2.49, 8.539], [8.853, 3.642, 5.385], [4.416, 7.519, 9.545], [8.54, 10.376, 8.511], [0.881, 2.635, 5.511], [0.659, 7.977, 4.448]], "Ta": [[6.967, 6.5, 4.317], [1.957, 0.332, 3.125]]}}, "run_times": ["a learned potential's quench at 7 K/ps in LAMMPS, 4 melts to a run, 4 runs (399 to 400 atoms): 3,918 to 4,091 s each on 4 vCPUs (AMD EPYC).", "a learned potential's quench of 6 small cells in LAMMPS (79 atoms): 234 s on 4 vCPUs (AMD EPYC).", "r²SCAN relaxation, 6 runs (79 to 80 atoms): 27 to 50 s each on 16 vCPUs (AMD EPYC, Intel Xeon).", "r²SCAN single point, 6 runs (79 to 80 atoms): 5 to 23 s each on 16 vCPUs (AMD EPYC, Intel Xeon).", "HSE06 single point, 6 runs (79 to 80 atoms): 12 to 24 s each on 16 vCPUs (AMD EPYC)."]}